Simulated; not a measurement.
{"material": "P4/mmm NbRu(101) on Pna2₁ ZnCl₂(010)", "family": "metals on semiconductors and insulators", "design": {"substrate": "ZnCl2", "film": "NbRu", "fit": 1}, "method": "One abrupt interface between two stoichiometric slabs in vacuum, at 0 K, with the film strained to the substrate. Indices are on the axes of each space group's standard setting. Each crystal was relaxed beforehand in r²SCAN+rVV10 in VASP. The learned potential PET-MAD ranked its faces and endings, and with D3 chose the arrangement, and but for magnetic metals and some other magnets set the film's thinning and inner displacements and each slab's far face, which DFT holds as they are. r²SCAN+rVV10 in our DFT code (PAW, 480 eV, dipole correction) relaxed up to 6 Å on each side of the interface, and the same atoms of each slab alone, for up to three pairs of endings. The values are those of the pair with the highest work of separation less the cost of its two cuts, which is the potential's less what the bare slabs gain in DFT. Band edges are those of the unstrained bulk crystals in HSE06, plus any spin–orbit shift from r²SCAN in VASP, lined up by the atoms' potentials in each slab's middle, and followed to the interface along any field there.", "check_against_measurements": {"summary": "The barriers were compared with published measurements on 249 pairs, whatever face was measured and with a pair's two barriers related by its measured gap, and were 0.45 eV off for electrons and 0.53 for holes (root mean square), with the largest misses on wide gaps. Their differences between two substrates under one metal beat predicting none, though for electrons only narrowly without the gaps of over 5 eV, but those between two metals on one substrate didn't: they were 0.44 eV off against 0.38, though 70% of those measured at 0.2 eV or more had the right sign. The works were compared with those of 62 pairs, mostly from liquid drops on ceramics or glass and then raised by 28% (the median by which the solid metals' calculated surface energies exceed their liquids' measured surface tensions), and were 0.76 J/m² too high on average, most of all on nitrides, SiC and diamond, and their differences were worse than predicting none (1.04 against 0.54 J/m²). The dipole is unchecked. Where two metals' barriers were calculated to differ by 0.65 eV or more, the measured difference was typically a third of that, so a ranking of metals is the calculation's, and may not hold in real contacts. The 25 electron barriers that were calculated at 0.6 eV or less, with 1.5 eV or more for holes, were 0.5 eV too low on average. About a fifth of the library was added after this comparison: most of its magnets, ordered alloys and semimetals, every crystal of over 24 atoms, and those with Pr, Nd or a noble gas. Eleven electron barriers with those metals, seven of them Cr's, were then 0.77 eV off, or 0.43 without Cr on BN, which was 2.2 eV too low. Three more were stopped unfinished.", "properties": {"electron barrier": {"bar": "missed, with an error in a change of substrate of 0.63 eV, against a bar of 0.40 and 1.31 for predicting no change", "least_change_taken_as_resolved": "0.65 eV"}, "hole barrier": {"bar": "missed, with an error in a change of substrate of 0.80 eV, against a bar of 0.40 and 1.71 for predicting no change", "least_change_taken_as_resolved": "0.8 eV"}}, "failed": {"a barrier's change between two metals on one substrate": "an error of 0.44 eV, against a bar of 0.40 and 0.38 for predicting no change", "work of separation": "an error in a change of 1.04 J/m², against a bar of 0.45 and 0.54 for predicting no change"}}, "known_limit": "Against measurements of liquid metals on crystals with a gap, this method's works of separation did worse than predicting no change. They are those of ideal, clean faces, and can be many times the measured ones, above all on diamond, SiC and nitrides.", "warnings": ["Nothing tests how far the two crystals would react in time, or whether this interface could be grown. Other faces, endings or oxygen contents can give very different values."], "caution": "Some of these results are doubtful; see the notes after them.", "substrate": {"formula": "ZnCl2", "space_group": "Pna2_1", "lattice_lengths_A": [6.367, 7.531, 6.056], "face": "(010)", "cells_in_the_ending": 1, "outer_planes_before_relaxing": "ZnCl₂, ZnCl₂ at 1.9 Å", "on_the_relaxed_bare_face": "each element's outermost atom lies at a depth of 0.0 Å for Cl and 0.8 Å for Zn", "hse06_gap_eV": 5.57, "r2scan_rvv10_gap_without_spin_orbit_coupling_eV": 4.61, "spin_orbit_coupling_included": true, "bare_ionisation_energy_eV": 9.08, "bare_electron_affinity_eV": 3.51}, "film": {"formula": "NbRu", "space_group": "P4/mmm", "lattice_lengths_A": [3.039, 3.039, 3.399], "face": "(101)", "cells_in_the_ending": 1, "outer_planes_before_relaxing": "NbRu, NbRu at 2.3 Å", "on_the_relaxed_bare_face": "each element's outermost atom lies at a depth of 0.0 Å for Nb and 0.2 Å for Ru", "note": "The lattice lengths are the unstrained crystal's, and the bare levels the strained film's.", "bare_work_function_eV": 4.44}, "fit": "8 cells of NbRu(101) on 3 of ZnCl₂(010), with [010] along [100], in 115.7 Å² and 186 atoms; the film is strained by +4.8% and −0.4% in the plane and −2.8% along its normal", "values": {"electron_barrier_eV": 1.27, "hole_barrier_eV": 4.3, "work_of_separation_J_per_m2": 1.47, "shortest_distance_across_A": 2.37, "interface_dipole_eV": -0.34}, "standard_errors": {"electron_barrier_eV": 0.07, "hole_barrier_eV": 0.07, "interface_dipole_eV": 0.09, "shortest_distance_across_A": 0.03}, "definitions": {"electron_barrier_eV": "The substrate's conduction edge less the Fermi level.", "hole_barrier_eV": "The Fermi level less the substrate's valence edge.", "work_of_separation_J_per_m2": "The energy to part the interface into two relaxed slabs, with the film still strained.", "shortest_distance_across_A": "The shortest distance between an atom of the substrate and one of the film.", "interface_dipole_eV": "How far joining raises the film's levels against the substrate's, from where a common vacuum level puts them.", "standard_errors": "Rough allowances for tied endings, a field in a slab, charge in r²SCAN's bands or a semimetal's gap on the k-mesh. They aren't statistical, and leave out the method's own error."}, "search": ["the learned potential PET-MAD, with D3's dispersion, relaxed 32 placings of 2 pairs of endings, and has a work of separation of 1.64 J/m² for this one", "ZnCl₂ ends, before relaxing and in one cell of its face, in ZnCl₂, ZnCl₂ at 1.9 Å", "NbRu ends, before relaxing and in one cell of its face, in NbRu, NbRu at 2.3 Å"], "other_endings": ["in the same DFT with ZnCl₂ ending in another arrangement of the same planes, which ranks 0.01 J/m² behind: electron barrier 1.41 eV, hole barrier 4.15 eV, dipole −0.52 eV and work of separation 1.47 J/m², with a bare ionisation energy of 9.12 eV for ZnCl₂ and Ru–Cl nearest across (its joined cell's furthest atom, of Zn, moved 3.32 Å; less sure, for a rearranged joined cell and the start of a reaction or of mixing)", "another pair of endings ties with the first, in this ranking or in the potential's alone, so its values could have come first"], "bonding": "shortest distance across 2.37 Å (Ru–Zn, the film's atom first); contacts within 1.17 times their covalent radii and 0.7 Å of both atoms' shortest: Ru–Zn 2.6 per nm² at 2.37–2.61 Å, Ru–Cl 2.6 per nm² at 2.45–2.50 Å, Nb–Cl 8.6 per nm² at 2.55–3.02 Å, Nb–Zn 3.5 per nm² at 2.82–2.96 Å", "structure": {"cell_A": [[0.0, 6.367, 0.0], [-18.167, 0.0, 0.0], [0.0, 0.0, 44.8]], "symbols": "Cl Cl Zn Zn Cl Cl Cl Cl Zn Zn Cl Cl Cl Cl Zn Zn Cl Cl Cl Cl Zn Zn Cl Cl Cl Cl Zn Zn Cl Cl Cl Cl Zn Zn Cl Cl Cl Cl Zn Zn Cl Cl Cl Cl Zn Zn Cl Cl Cl Cl Zn Zn Cl Cl Cl Cl Zn Zn Cl Cl Cl Cl Zn Zn Cl Cl Cl Cl Zn Zn Cl Cl Cl Cl Zn Zn Cl Cl Cl Cl Zn Zn Cl Cl Cl Cl Zn Zn Cl Cl Nb Ru Nb Ru Nb Ru Nb Ru Nb Ru Nb Ru Nb Ru Nb Ru Nb Ru Nb Ru Nb Ru Nb Ru Nb Ru Nb Ru Nb Ru Nb Ru Nb Ru Nb Ru Nb Ru Nb Ru Nb Ru Nb Ru Nb Ru Nb Ru Nb Ru Nb Ru Nb Ru Nb Ru Nb Ru Nb Ru Nb Ru Nb Ru Nb Ru Nb Ru Nb Ru Nb Ru Nb Ru Nb Ru Nb Ru Nb Ru Nb Ru Nb Ru Nb Ru Nb Ru Nb Ru Nb Ru Nb Ru Nb Ru", "substrate_atoms": 90, "positions_from_the_learned_potential_A": [[-8.19, 2.83, 7.12], [-11.25, 0.46, 7.36], [-9.16, 1.14, 7.89], [-6.05, 5.84, 9.23], [-8.32, 5.9, 9.23], [-11.33, 3.71, 9.32], [-11.35, 0.52, 11.12], [-8.33, 2.72, 11.17], [-6.06, 2.66, 11.18], [-9.1, 3.72, 13.07], [-11.37, 3.65, 13.08], [-8.33, 5.86, 13.09], [-8.33, 2.67, 14.94], [-11.37, 0.46, 14.94], [-9.1, 0.54, 14.96], [-6.07, 5.83, 16.83], [-8.34, 5.9, 16.85], [-11.36, 3.69, 16.85], [-11.36, 0.51, 18.7], [-8.34, 2.72, 18.71], [-6.07, 2.64, 18.72], [-9.13, 3.83, 20.49], [-11.39, 3.73, 20.6], [-8.33, 5.94, 20.4], [-8.43, 2.77, 22.42], [-11.5, 0.61, 22.27], [-9.25, 0.7, 22.08], [-6.32, 0.81, 24.6], [-8.52, 5.93, 23.97], [-10.88, 3.98, 24.79], [-2.13, 2.83, 7.12], [-5.19, 0.46, 7.36], [-3.11, 1.14, 7.89], [-18.16, 5.84, 9.23], [-2.26, 5.9, 9.23], [-5.28, 3.71, 9.32], [-5.29, 0.52, 11.12], [-2.28, 2.72, 11.17], [-18.17, 2.66, 11.18], [-3.04, 3.72, 13.07], [-5.31, 3.65, 13.08], [-2.27, 5.86, 13.09], [-2.27, 2.67, 14.94], [-5.31, 0.46, 14.94], [-3.04, 0.54, 14.96], [-0.01, 5.83, 16.83], [-2.28, 5.9, 16.85], [-5.3, 3.69, 16.85], [-5.3, 0.51, 18.7], [-2.28, 2.72, 18.71], [-0.01, 2.64, 18.72], [-3.05, 3.61, 20.64], [-5.33, 3.66, 20.63], [-2.3, 5.76, 20.86], [-2.43, 2.56, 22.61], [-5.56, 0.54, 22.43], [-3.3, 0.47, 22.55], [-17.51, 0.88, 24.62], [-2.87, 5.68, 24.6], [-5.98, 4.01, 24.76], [-14.24, 2.83, 7.12], [-17.3, 0.46, 7.36], [-15.22, 1.14, 7.89], [-12.1, 5.84, 9.23], [-14.37, 5.9, 9.23], [-17.39, 3.71, 9.32], [-17.4, 0.52, 11.12], [-14.39, 2.72, 11.17], [-12.11, 2.66, 11.18], [-15.15, 3.72, 13.07], [-17.42, 3.65, 13.08], [-14.39, 5.86, 13.09], [-14.39, 2.67, 14.94], [-17.42, 0.46, 14.94], [-15.15, 0.54, 14.96], [-12.12, 5.83, 16.83], [-14.4, 5.9, 16.85], [-17.41, 3.69, 16.85], [-17.41, 0.51, 18.7], [-14.4, 2.72, 18.71], [-12.12, 2.64, 18.72], [-15.18, 3.69, 20.58], [-17.44, 3.64, 20.65], [-14.41, 5.82, 20.44], [-14.45, 2.61, 22.5], [-17.42, 0.49, 22.41], [-15.16, 0.49, 22.26], [-11.54, 0.8, 24.51], [-14.26, 5.54, 23.94], [-17.83, 4.06, 24.81], [-16.59, 5.68, 37.68], [-14.34, 0.9, 37.48], [-14.32, 5.68, 35.46], [-16.59, 0.9, 35.49], [-16.55, 5.68, 33.25], [-14.28, 0.9, 33.25], [-14.26, 5.68, 31.12], [-16.52, 0.9, 31.05], [-16.53, 5.67, 28.84], [-14.25, 0.92, 28.91], [-14.29, 5.72, 26.4], [-16.38, 0.9, 26.86], [-2.96, 5.68, 37.68], [-0.71, 0.9, 37.48], [-0.69, 5.68, 35.46], [-2.97, 0.9, 35.49], [-2.92, 5.68, 33.25], [-0.65, 0.9, 33.25], [-0.63, 5.67, 31.09], [-2.92, 0.88, 31.1], [-2.9, 5.67, 28.92], [-0.59, 0.89, 28.85], [-0.76, 5.68, 26.52], [-2.84, 0.97, 26.95], [-7.5, 5.68, 37.68], [-5.25, 0.9, 37.48], [-5.23, 5.68, 35.46], [-7.51, 0.9, 35.49], [-7.46, 5.68, 33.25], [-5.19, 0.9, 33.25], [-5.2, 5.68, 31.08], [-7.47, 0.89, 31.04], [-7.46, 5.68, 28.8], [-5.21, 0.89, 28.82], [-5.01, 5.61, 26.53], [-7.66, 0.96, 26.85], [-12.04, 5.68, 37.68], [-9.79, 0.9, 37.48], [-9.77, 5.68, 35.46], [-12.05, 0.9, 35.49], [-12.01, 5.68, 33.25], [-9.73, 0.9, 33.25], [-9.72, 5.67, 31.08], [-11.99, 0.9, 31.04], [-12.0, 5.67, 28.83], [-9.77, 0.89, 28.85], [-9.69, 5.76, 26.37], [-12.13, 0.91, 26.86], [-16.59, 2.5, 37.68], [-14.34, 4.09, 37.48], [-14.32, 2.5, 35.46], [-16.59, 4.09, 35.49], [-16.55, 2.49, 33.25], [-14.28, 4.09, 33.25], [-14.25, 2.5, 31.11], [-16.5, 4.09, 31.04], [-16.55, 2.5, 28.87], [-14.27, 4.1, 28.85], [-14.28, 2.49, 26.64], [-16.38, 4.09, 26.84], [-2.96, 2.5, 37.68], [-0.71, 4.09, 37.48], [-0.69, 2.5, 35.46], [-2.97, 4.09, 35.49], [-2.92, 2.49, 33.25], [-0.65, 4.09, 33.25], [-0.63, 2.49, 31.1], [-2.92, 4.09, 31.1], [-2.9, 2.48, 28.94], [-0.6, 4.09, 28.84], [-0.65, 2.51, 26.61], [-2.91, 4.0, 26.97], [-7.5, 2.5, 37.68], [-5.25, 4.09, 37.48], [-5.23, 2.5, 35.46], [-7.51, 4.09, 35.49], [-7.46, 2.49, 33.25], [-5.19, 4.09, 33.25], [-5.2, 2.49, 31.09], [-7.48, 4.1, 31.03], [-7.46, 2.5, 28.84], [-5.2, 4.09, 28.86], [-5.13, 2.48, 26.61], [-7.45, 4.07, 26.85], [-12.04, 2.5, 37.68], [-9.79, 4.09, 37.48], [-9.77, 2.5, 35.46], [-12.05, 4.09, 35.49], [-12.01, 2.49, 33.25], [-9.73, 4.09, 33.25], [-9.72, 2.5, 31.08], [-11.98, 4.1, 31.02], [-11.98, 2.51, 28.86], [-9.71, 4.1, 28.74], [-9.74, 2.52, 26.55], [-12.21, 4.09, 26.84]], "relaxed_positions_A": [[-8.19, 2.83, 7.12], [-11.25, 0.46, 7.36], [-9.16, 1.14, 7.89], [-6.05, 5.84, 9.23], [-8.32, 5.9, 9.23], [-11.33, 3.71, 9.32], [-11.35, 0.52, 11.12], [-8.33, 2.72, 11.17], [-6.06, 2.66, 11.18], [-9.1, 3.72, 13.07], [-11.37, 3.65, 13.08], [-8.33, 5.86, 13.09], [-8.33, 2.67, 14.94], [-11.37, 0.46, 14.94], [-9.1, 0.54, 14.96], [-6.07, 5.83, 16.83], [-8.34, 5.9, 16.85], [-11.36, 3.69, 16.85], [-11.36, 0.51, 18.7], [-8.34, 2.72, 18.71], [-6.07, 2.64, 18.72], [-9.11, 3.85, 20.52], [-11.39, 3.75, 20.56], [-8.36, 5.97, 20.41], [-8.41, 2.8, 22.41], [-11.49, 0.62, 22.22], [-9.24, 0.7, 22.18], [-6.1, 0.82, 24.65], [-8.45, 5.97, 24.0], [-10.88, 3.99, 24.75], [-2.13, 2.83, 7.12], [-5.19, 0.46, 7.36], [-3.11, 1.14, 7.89], [-18.16, 5.84, 9.23], [-2.26, 5.9, 9.23], [-5.28, 3.71, 9.32], [-5.29, 0.52, 11.12], [-2.28, 2.72, 11.17], [-18.17, 2.66, 11.18], [-3.04, 3.72, 13.07], [-5.31, 3.65, 13.08], [-2.27, 5.86, 13.09], [-2.27, 2.67, 14.94], [-5.31, 0.46, 14.94], [-3.04, 0.54, 14.96], [-0.01, 5.83, 16.83], [-2.28, 5.9, 16.85], [-5.3, 3.69, 16.85], [-5.3, 0.51, 18.7], [-2.28, 2.72, 18.71], [-0.01, 2.64, 18.72], [-3.03, 3.65, 20.66], [-5.32, 3.69, 20.59], [-2.33, 5.8, 20.71], [-2.34, 2.56, 22.54], [-5.5, 0.63, 22.43], [-3.24, 0.45, 22.55], [-17.31, 0.86, 24.66], [-2.8, 5.59, 24.39], [-5.85, 4.03, 24.92], [-14.24, 2.83, 7.12], [-17.3, 0.46, 7.36], [-15.22, 1.14, 7.89], [-12.1, 5.84, 9.23], [-14.37, 5.9, 9.23], [-17.39, 3.71, 9.32], [-17.4, 0.52, 11.12], [-14.39, 2.72, 11.17], [-12.11, 2.66, 11.18], [-15.15, 3.72, 13.07], [-17.42, 3.65, 13.08], [-14.39, 5.86, 13.09], [-14.39, 2.67, 14.94], [-17.42, 0.46, 14.94], [-15.15, 0.54, 14.96], [-12.12, 5.83, 16.83], [-14.4, 5.9, 16.85], [-17.41, 3.69, 16.85], [-17.41, 0.51, 18.7], [-14.4, 2.72, 18.71], [-12.12, 2.64, 18.72], [-15.17, 3.66, 20.61], [-17.44, 3.63, 20.64], [-14.43, 5.79, 20.42], [-14.43, 2.55, 22.47], [-17.41, 0.44, 22.43], [-15.16, 0.41, 22.3], [-11.92, 0.78, 24.45], [-14.18, 5.47, 23.89], [-17.78, 4.04, 24.86], [-17.11, 5.67, 37.74], [-14.86, 0.89, 37.55], [-14.84, 5.67, 35.53], [-17.11, 0.89, 35.56], [-17.07, 5.67, 33.32], [-14.8, 0.89, 33.32], [-14.2, 5.67, 31.23], [-16.49, 0.89, 31.03], [-16.39, 5.67, 28.94], [-14.14, 0.9, 28.82], [-14.24, 5.68, 26.46], [-16.3, 0.9, 26.86], [-3.48, 5.67, 37.74], [-1.23, 0.89, 37.55], [-1.21, 5.67, 35.53], [-3.49, 0.89, 35.56], [-3.44, 5.67, 33.32], [-1.17, 0.89, 33.32], [-0.71, 5.67, 31.14], [-3.34, 0.88, 31.3], [-2.66, 5.66, 29.22], [-0.35, 0.88, 28.81], [-0.71, 5.66, 26.57], [-2.74, 0.93, 27.14], [-8.02, 5.67, 37.74], [-5.77, 0.89, 37.55], [-5.75, 5.67, 35.53], [-8.03, 0.89, 35.56], [-7.98, 5.67, 33.32], [-5.71, 0.89, 33.32], [-5.47, 5.66, 31.08], [-7.5, 0.89, 30.84], [-7.4, 5.66, 28.64], [-5.14, 0.87, 28.85], [-4.74, 5.67, 26.59], [-7.65, 0.93, 26.74], [-12.56, 5.67, 37.74], [-10.31, 0.89, 37.55], [-10.29, 5.67, 35.53], [-12.57, 0.89, 35.56], [-12.53, 5.67, 33.32], [-10.26, 0.89, 33.32], [-9.71, 5.68, 31.18], [-11.95, 0.9, 30.95], [-11.92, 5.67, 28.85], [-9.7, 0.89, 28.77], [-9.72, 5.74, 26.37], [-11.94, 0.91, 26.81], [-17.11, 2.49, 37.74], [-14.86, 4.08, 37.55], [-14.84, 2.49, 35.53], [-17.11, 4.08, 35.56], [-17.07, 2.48, 33.32], [-14.8, 4.08, 33.32], [-14.2, 2.49, 31.22], [-16.5, 4.08, 31.02], [-16.41, 2.49, 28.96], [-14.16, 4.09, 28.87], [-14.21, 2.49, 26.62], [-16.23, 4.07, 26.82], [-3.48, 2.49, 37.74], [-1.23, 4.08, 37.55], [-1.21, 2.49, 35.53], [-3.49, 4.08, 35.56], [-3.44, 2.48, 33.32], [-1.17, 4.08, 33.32], [-0.7, 2.48, 31.15], [-3.32, 4.08, 31.29], [-2.65, 2.47, 29.2], [-0.35, 4.09, 28.75], [-0.61, 2.48, 26.65], [-2.77, 4.02, 27.15], [-8.02, 2.49, 37.74], [-5.77, 4.08, 37.55], [-5.75, 2.49, 35.53], [-8.03, 4.08, 35.56], [-7.98, 2.48, 33.32], [-5.71, 4.08, 33.32], [-5.47, 2.48, 31.08], [-7.52, 4.08, 30.85], [-7.4, 2.49, 28.67], [-5.13, 4.06, 28.89], [-4.88, 2.44, 26.66], [-7.57, 4.04, 26.71], [-12.56, 2.49, 37.74], [-10.31, 4.08, 37.55], [-10.29, 2.49, 35.53], [-12.57, 4.08, 35.56], [-12.53, 2.48, 33.32], [-10.26, 4.08, 33.32], [-9.7, 2.49, 31.19], [-11.93, 4.09, 30.93], [-11.9, 2.51, 28.89], [-9.68, 4.09, 28.71], [-9.74, 2.53, 26.5], [-12.19, 4.07, 26.81]], "largest_force_eV_per_A": 0.064}, "notes_on_the_results": {"warnings": ["The joined cell has rearranged, moving an atom of Zn in ZnCl₂ by 1.7 Å, and another search could end elsewhere.", "The crystals have begun to react or mix, and the values include that. These atoms have lost at least half of their shortest bonds to their own crystal, and are bonded to the other: 3 Cl of ZnCl₂ (from Zn to Ru), 1 Zn of ZnCl₂ (from Cl to Ru) and 1 Cl of ZnCl₂ (from Zn to Nb)."]}, "run_times": ["structure search with the learned potential PET-MAD and D3 (186 atoms): 290 s on 16 vCPUs (Intel Xeon).", "r²SCAN+rVV10 potentials and edges of a bulk crystal in our DFT code (12 atoms): 7 s on 16 vCPUs (AMD EPYC).", "HSE06 band edges of a bulk crystal in our DFT code (12 atoms): 11 s on 16 vCPUs (AMD EPYC).", "r²SCAN+rVV10 relaxation of a slab in our DFT code, 7 runs (90 to 186 atoms): 263 to 3,716 s each on 16 vCPUs (Intel Xeon).", "r²SCAN+rVV10 single point of a slab in our DFT code, 2 runs (186 atoms): 179 to 203 s each on 60 vCPUs (AMD EPYC).", "r²SCAN+rVV10 single point of a slab in our DFT code, 3 runs (90 to 96 atoms): 128 to 188 s each on 16 vCPUs (Intel Xeon)."]}